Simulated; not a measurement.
{"film": "amorphous In–Mg–Zn oxide (In:Mg:Zn = 3:1:2)", "defect": "an oxygen vacancy", "series": "Oxygen vacancies in amorphous In–Mg–Zn oxide (In:Mg:Zn = 3:1:2), from site to site", "method": "Plane-wave PAW DFT in our DFT code, at the one k-point (¼, ¼, ¼) and at the film's own fixed lattice. r²SCAN found the structures, with the middle of a smooth cutoff at 330 eV in the searches and then at 540 eV. HSE06, DD-PBE0 and HISS are single points at those structures, at 510 eV. DD-PBE0 has 1/ε∞ = 0.265 of exact exchange, by the film's calculated ε∞, and HISS is a double range-separated hybrid. An even number of electrons was relaxed without spin, and then tested for a lower magnetic state in r²SCAN, but in the hybrids only at saddles with a narrow gap. \"HSE06, relaxed\" is no single point, but has each structure converged again in HSE06. At each charge DFT relaxed starting structures about the site, and for a full shell that stayed there a learned potential proposed more. The lowest form at the site was taken, which needn't be the lowest in the cell. Where hops were searched, it then settled, step by step, into any lower minimum that it reaches with its electrons kept, either over less than 0.2 eV or, if that minimum is no hop away, by a way no higher than its lowest hop. Values are for the settled form unless they say otherwise. A vacancy lies at that O site of the perfect film which is left over when all O are matched to those by the least movement, so it can move while trapped electrons stay on some of the same metals. An ionised one often settles at another site, and its main level then includes that move. Annealing, which wasn't done, would let an ionised one find lower sites and the glass close up further about it, and so raise its levels. Where no other start held two electrons, some moved metals or an O by 1 to 3 Å to make room for them, and how fast such a form arises is unknown. A hop moves an O or H by over 1.5 Å to another site, or changes what an H is bonded to. It keeps any trapped electrons at every minimum and saddle on its way, and in r²SCAN has a barrier back of at least 0.15 eV. Its barrier is r²SCAN's highest saddle over the start, with no zero-point energy or correction for images. Where it has several, those within 0.1 eV of that one were tested too, and some lower ones, as where its prefactor is large. Its rate adds the waiting time over any of them that lengthens the wait by a quarter or more in some method. An untested one may still be the slowest. A rate is along that one way, and counts no time in any minimum but the start. A hop's end may fall further. A single hop may be undone, so these aren't the activation energies of diffusion. Climbing-image nudged elastic bands (NEBs) ran towards the likeliest neighbouring minima. A saddle was sought at each hump, and any that converged was relaxed down both sides, until saddles, or NEBs with no hump, joined the two ends, or a few rounds had run. The lowest hops found are given, with each sort of end in turn. Rates are from harmonic transition-state theory with quantum modes and no thermal expansion, times Skodje and Truhlar's tunnelling factor for a parabolic barrier. A prefactor is one saddle's rate divided by exp(−barrier/kT), so it includes the zero-point energy, which the barrier leaves out. Every method's rate has r²SCAN's prefactor, in which any other mode within 15 cm⁻¹ of zero counts as 15. The modes are the whole cell's, at the lower cutoff. Structures and charges are r²SCAN's. A metal counts as bonded to O and to H within 2.65 and 2.45 Å for In, 2.65 and 2.45 Å for Mg and 2.5 and 2.25 Å for Zn. A bond to O is broken or made if it passes that by 0.15 Å on both sides. Coordinates are in Å from the O, the vacant site, the H or the middle of two H.", "film's_making": "The film is modelled by 6 cubic and periodic cells of 162 atoms, with no surface and no hydrogen of their own. They're fully oxidised (In at +3, Mg at +2, Zn at +2), so no cation dopes them, and they have no carriers. A learned potential cooled each from a melt, at 30 K/ps from 1,900 to 700 K, at no pressure. Its cations began mixed at random, and cells so small can't show whether they would separate. 1 more of this film's cells was dropped for beginning to crystallise. r²SCAN relaxed the cells to zero pressure, though a cube keeps a shear stress, mostly of 1 to 2 GPa, and aged them: it put a vacancy (neutral, and +2) or a proton at each O, or a hydride beside each metal atom, relaxed, undid that and relaxed again, and kept forms that were over 0.04 eV lower with no O–O or metal–metal bond. A wider search can still find lower ones. A sputtered or ALD film isn't made so, and its structure may differ.", "known_errors": "A random sample of defects was repeated, across some tens of amorphous oxides of In or Sn with various other cations. At the same structures, 55 r²SCAN barriers differed in VASP by 0.04 eV (root mean square; 5% of their mean). Against the RPA at the same structures, 227 barriers differed by 14% of their mean in r²SCAN, 8% in HSE06, 7% in DD-PBE0 and 18% in HISS (root mean squares). On average r²SCAN's were 7% lower, and HISS's 7% higher. The following tests are of the same methods in amorphous In–Ga–Zn oxides, and not in this film. At 34 sites r²SCAN's search was repeated with twice the effort and another seed. Of their 50 lowest barriers, 37 stayed within 0.05 eV. The rest moved by a median of 24%, and three several-fold, mostly as the defect began in another form. At the full cutoff and with opposite finite differences, 12 hops' r²SCAN prefactors moved by 0.08 of a decade (root mean square; 20%), but the harmonic approximation itself wasn't tested. Converged again in cells eight times as large, in r²SCAN at the lower cutoff, 61 barriers moved by 0.10 eV (root mean square; 12% of their mean), and most where the defect rearranges the film widely. Nine more had saddles whose filled level lay over r²SCAN's conduction edge or within 0.3 eV of it, and at least four of those ionised. Even with their electrons kept at the defect, the nine fell by 25% on average (17% in HSE06 at those structures), and two by over 75%. ", "lab_check": "Nothing that this method gives for defects in this film has been checked against measurements. Against six measured amorphous oxides with Sn or Mg, HSE06's gaps were on average 31% too narrow, and HISS's and DD-PBE0's 12 and 15% off (root mean squares). What follows is of the same method in oxides of In, Ga and Zn alone. We found no measured barrier or rate that is known to be this defect's, so these values are unchecked. Models of films' anneals and transistors' drift that were built on like calculations have missed their tests against measurements.", "cell": {"atoms": "In36 Mg12 Zn24 O90", "side_Å": 12.67, "film's_density_g/cm³": 5.93}, "site": "cell 2, site 137 (In3Zn), an O that was chosen at random, apart from its cell's others", "charges": [{"charge": "+2", "start": {"vacant_O_site_in_the_perfect_film": {"its_metals_(and_how_many_O_each_has)": "In at 2.14 Å (5 O), In at 2.16 Å (6 O), In at 2.18 Å (6 O), Zn at 2.27 Å (5 O)", "Bader_charge_e": -1.29, "electron's_potential_energy_over_the_mean_at_O_eV": -0.03}}, "search": "13 relaxations at neighbouring places, 34 NEBs and 32 saddles", "hops": [{"hop": "the vacancy moves", "saddles_on_the_way": 2, "film's_change": {"furthest_move": "O by 2.64 Å", "move_over_0.5_Å": "16 O, 4 Zn and 7 In", "bonds_broken": "9 In–O, 3 Mg–O and 4 Zn–O", "bonds_made": "11 In–O and 4 Zn–O"}, "saddle": {"its_unstable_mode_moves_most": "O", "moving_O's_metals": "In at 2.06 Å (6 O), In at 2.07 Å (5 O), In at 2.21 Å (5 O), In at 2.59 Å (7 O)", "atoms_within_3.5_Å_of_the_moving_O_xyz": "O 0.00 0.00 0.00; In -1.34 -1.35 -0.79; In 0.53 2.00 0.17; In 0.82 -1.32 1.57; In 2.28 -0.55 -1.12; O 2.51 -0.33 1.03; O 0.59 -1.11 -2.43; O -0.74 -0.74 2.71; O 2.31 1.60 -0.99; O 0.09 -2.97 0.39; In -0.51 0.68 -2.90; O -0.34 2.45 -1.84; O 0.92 1.87 2.38; O -2.32 -0.20 -2.34; O -3.05 -1.43 0.43; In -2.84 0.26 1.97; O -2.99 1.74 0.51", "imaginary_wavenumber_cm⁻¹": 38}, "end": {"metals_about_the_emptied_site": "InMg2Zn"}, "end_over_the_start_eV": {"r²SCAN": 0.94, "HSE06": 0.98, "DD-PBE0": 0.99, "HISS": 1.08}, "barrier_eV": {"r²SCAN": 1.23, "HSE06": 1.29, "DD-PBE0": 1.3, "HISS": 1.44, "HSE06, relaxed": 1.32}, "barrier's_range_across_methods": {"eV": 0.21, "percent_of_their_mean": 16}, "zero-point_change_eV": -0.04, "rates": {"100 °C": {"prefactor_THz": 4.5, "log10_of_the_rate_per_second": {"r²SCAN": -4.0, "HSE06": -4.8, "DD-PBE0": -4.9, "HISS": -6.8, "HSE06, relaxed": -5.1}, "range_in_decades": 2.9}, "250 °C": {"prefactor_THz": 3.7, "log10_of_the_rate_per_second": {"r²SCAN": 0.7, "HSE06": 0.1, "DD-PBE0": 0.0, "HISS": -1.3, "HSE06, relaxed": -0.1}, "range_in_decades": 2.0}, "400 °C": {"prefactor_THz": 3.4, "log10_of_the_rate_per_second": {"r²SCAN": 3.3, "HSE06": 2.9, "DD-PBE0": 2.8, "HISS": 1.7, "HSE06, relaxed": 2.7}, "range_in_decades": 1.6}}, "notes": ["At the end, relaxing in HSE06 led to another structure, with a move of 1.7 Å, so that has no value."]}, {"hop": "the vacancy moves", "saddles_on_the_way": 2, "at_the_highest": "a rearrangement on the way", "film's_change": {"furthest_move": "O by 2.43 Å", "move_over_0.5_Å": "15 O, 4 Zn, 7 In and 1 Mg", "bonds_broken": "7 In–O, 2 Mg–O and 5 Zn–O", "bonds_made": "9 In–O and 5 Zn–O"}, "saddle": {"its_unstable_mode_moves_most": "O", "moving_O's_metals": "Zn at 1.92 Å (4 O), In at 2.05 Å (5 O), In at 2.24 Å (5 O), Zn at 2.45 Å (5 O)", "atoms_within_3.5_Å_of_the_moving_O_xyz": "O 0.00 0.00 0.00; Zn 0.67 -1.41 -1.13; In -1.10 0.07 1.73; In -0.54 2.13 -0.44; Zn -2.17 -0.39 -1.08; O -2.31 1.22 0.25; O 0.45 1.37 2.34; O -0.92 -1.28 -2.35; O 0.08 1.89 -2.33; O 2.03 -0.40 -2.20; O 2.71 -1.23 1.03; O 0.26 -1.50 2.76; In 2.65 0.95 1.47; O 1.12 -3.16 -0.55", "imaginary_wavenumber_cm⁻¹": 105}, "end": {"metals_about_the_emptied_site": "In2Zn2"}, "end_over_the_start_eV": {"r²SCAN": 0.44, "HSE06": 0.55, "DD-PBE0": 0.57, "HISS": 0.78, "HSE06, relaxed": 0.58}, "barrier_eV": {"r²SCAN": 1.25, "HSE06": 1.36, "DD-PBE0": 1.38, "HISS": 1.67, "HSE06, relaxed": 1.39}, "barrier's_range_across_methods": {"eV": 0.42, "percent_of_their_mean": 30}, "zero-point_change_eV": -0.1, "rates": {"100 °C": {"prefactor_THz": 42.0, "log10_of_the_rate_per_second": {"r²SCAN": -3.2, "HSE06": -4.7, "DD-PBE0": -5.1, "HISS": -8.9, "HSE06, relaxed": -5.1}, "range_in_decades": 5.7}, "250 °C": {"prefactor_THz": 27.0, "log10_of_the_rate_per_second": {"r²SCAN": 1.4, "HSE06": 0.4, "DD-PBE0": 0.1, "HISS": -2.6, "HSE06, relaxed": 0.1}, "range_in_decades": 4.1}, "400 °C": {"prefactor_THz": 23.0, "log10_of_the_rate_per_second": {"r²SCAN": 4.0, "HSE06": 3.2, "DD-PBE0": 3.0, "HISS": 0.9, "HSE06, relaxed": 3.0}, "range_in_decades": 3.2}}}, {"hop": "the vacancy moves", "saddles_on_the_way": 4, "film's_change": {"furthest_move": "O by 3.22 Å", "move_over_0.5_Å": "17 O, 4 Zn and 7 In", "bonds_broken": "11 In–O, 1 Mg–O and 5 Zn–O", "bonds_made": "11 In–O and 4 Zn–O"}, "saddle": {"its_unstable_mode_moves_most": "O", "moving_O's_metals": "In at 2.02 Å (4 O), Zn at 2.03 Å (5 O), In at 2.24 Å (5 O)", "atoms_within_3.5_Å_of_the_moving_O_xyz": "O 0.00 0.00 0.00; In 0.04 1.90 -0.69; Zn 0.11 -1.98 -0.42; In -1.50 -0.04 1.66; O -1.48 -2.00 0.80; O 0.21 0.54 2.74; O 1.84 -1.06 -1.86; Zn -2.53 -1.38 -0.81; O -2.65 1.36 0.63; In 2.47 0.17 1.81; O -1.07 -2.07 -2.06; O -0.06 3.08 1.03; In 0.32 -0.84 -3.20; O 1.74 2.24 -1.87; O 3.36 0.71 -0.12; Mg 2.79 -2.04 -0.49", "imaginary_wavenumber_cm⁻¹": 71}, "end": {"metals_about_the_emptied_site": "In3"}, "end_over_the_start_eV": {"r²SCAN": 0.7, "HSE06": 0.88, "DD-PBE0": 0.9, "HISS": 1.15, "HSE06, relaxed": 0.91}, "barrier_eV": {"r²SCAN": 1.46, "HSE06": 1.59, "DD-PBE0": 1.62, "HISS": 1.93, "HSE06, relaxed": 1.62}, "barrier's_range_across_methods": {"eV": 0.47, "percent_of_their_mean": 28}, "zero-point_change_eV": -0.11, "rates": {"100 °C": {"prefactor_THz": 65.0, "log10_of_the_rate_per_second": {"r²SCAN": -5.9, "HSE06": -7.7, "DD-PBE0": -8.1, "HISS": -12.2, "HSE06, relaxed": -8.1}, "range_in_decades": 6.3}, "250 °C": {"prefactor_THz": 40.0, "log10_of_the_rate_per_second": {"r²SCAN": -0.5, "HSE06": -1.7, "DD-PBE0": -2.0, "HISS": -4.9, "HSE06, relaxed": -2.0}, "range_in_decades": 4.5}, "400 °C": {"prefactor_THz": 33.0, "log10_of_the_rate_per_second": {"r²SCAN": 2.6, "HSE06": 1.6, "DD-PBE0": 1.4, "HISS": -0.9, "HSE06, relaxed": 1.4}, "range_in_decades": 3.5}}}]}, {"charge": "0", "start": {"vacant_O_site_in_the_perfect_film": {"its_metals_(and_how_many_O_each_has)": "In at 2.14 Å (5 O), In at 2.16 Å (6 O), In at 2.18 Å (6 O), Zn at 2.27 Å (5 O)", "Bader_charge_e": -1.29, "electron's_potential_energy_over_the_mean_at_O_eV": -0.03}, "trapped_electrons": {"of_the_highest_filled_level": "In with 3 O has 20% (and gains 0.65 e), In with 5 O has 13% (and gains 0.43 e)", "closest_of_those_metals": "In–In at 3.01 Å, against 3.74 in the perfect film"}}, "search": "14 relaxations at neighbouring places, 19 NEBs and 22 saddles", "ionising": "It can give electrons to the conduction band. In r²SCAN the lowest such way found has its top 0.29 eV over the start. That is only an upper bound, and has no rate, since the band lies well over its true edge at this k-point. That way is lower than any hop that was found at this charge, so in r²SCAN it would probably ionise first.", "hops": [{"hop": "the vacancy moves", "saddles_on_the_way": 1, "film's_change": {"furthest_move": "O by 2.55 Å", "move_over_0.5_Å": "1 O and 1 In", "bonds_broken": "1 In–O and 1 Zn–O", "bonds_made": "2 In–O"}, "saddle": {"its_unstable_mode_moves_most": "O", "moving_O's_metals": "Zn at 1.93 Å (4 O), In at 2.02 Å (5 O), Zn at 2.15 Å (5 O), In at 2.31 Å (4 O)", "atoms_within_3.5_Å_of_the_moving_O_xyz": "O 0.00 0.00 0.00; Zn 0.92 -1.16 -1.24; In -1.01 0.40 1.70; Zn -1.86 0.04 -1.08; In 0.13 2.29 -0.23; O -1.92 1.73 0.21; O -0.66 -0.93 -2.46; O 0.47 -1.11 2.80; O 2.23 0.00 -2.19; O 0.31 2.26 -2.24; O 1.30 -2.88 -0.57; O 2.94 -0.90 0.96; O -0.03 1.90 2.86; In 2.88 1.38 1.32; In 1.67 -2.62 1.52; O -3.38 -0.83 0.20", "imaginary_wavenumber_cm⁻¹": 118}, "end": {"trapped_electrons": {"of_the_highest_filled_level": "In with 5 O has 16% (and gains 0.55 e), In with 5 O has 10% (and gains 0.30 e)", "closest_of_those_metals": "In–In at 3.09 Å, against 3.46 in the perfect film"}, "metals_about_the_emptied_site": "In2Zn2"}, "end_over_the_start_eV": {"r²SCAN": -0.44, "HSE06": -0.33, "DD-PBE0": -0.29, "HISS": -0.17, "HSE06, relaxed": -0.36}, "barrier_eV": {"r²SCAN": 0.91, "HSE06": 1.09, "DD-PBE0": 1.17, "HISS": 1.46, "HSE06, relaxed": 1.1}, "barrier's_range_across_methods": {"eV": 0.55, "percent_of_their_mean": 48}, "zero-point_change_eV": -0.07, "rates": {"100 °C": {"prefactor_THz": 230.0, "log10_of_the_rate_per_second": {"DD-PBE0": -1.5}}, "250 °C": {"prefactor_THz": 190.0, "log10_of_the_rate_per_second": {"DD-PBE0": 3.0}}, "400 °C": {"prefactor_THz": 180.0, "log10_of_the_rate_per_second": {"DD-PBE0": 5.5}}}, "notes": ["At the saddle, in r²SCAN, HSE06, HISS and relaxed HSE06, the highest filled level lies over the conduction edge or within 0.3 eV of it, so in a larger cell the band may take its electrons.", "At the end, in r²SCAN, the highest filled level lies over the conduction edge or within 0.3 eV of it, so in a larger cell the band may take its electrons."]}], "notes": ["The search went on past any minimum in which its electrons stayed on the same two metals, or in the same lone pair of a Sn, Sb or Ge, and counted that as its own site."]}], "note_on_the_runs": "A run of rough relaxations has up to four, with the time of all and the steps of the longest.", "run_times": ["rough r²SCAN relaxations of a search, in our DFT code, 8 runs (161 atoms): 83 to 1,804 s each on 4 vCPUs (AMD EPYC, Intel Xeon).", "rough r²SCAN bands, with their saddles and descents, in our DFT code, 53 runs (161 atoms): 213 to 3,679 s each on 4 vCPUs (AMD EPYC, Intel Xeon).", "r²SCAN saddle search and single point, in our DFT code, 5 runs (161 atoms): 190 to 424 s each on 8 vCPUs (AMD EPYC, Intel Xeon).", "single points in HSE06, DD-PBE0, HISS, with the search for lower states, in our DFT code, 7 runs (161 atoms): 563 to 1,485 s each on 16 vCPUs (AMD EPYC, Intel Xeon).", "HSE06 saddle search and single point, in our DFT code, 4 runs (161 atoms): 510 to 1,376 s each on 16 vCPUs (AMD EPYC, Intel Xeon).", "r²SCAN relaxation and single point, in our DFT code, 4 runs (161 atoms): 157 to 364 s each on 8 vCPUs (AMD EPYC, Intel Xeon).", "HSE06 relaxation and single point, in our DFT code, 4 runs (161 atoms): 379 to 1,045 s each on 16 vCPUs (AMD EPYC, Intel Xeon).", "the whole cell's rough r²SCAN force constants, by finite differences, in our DFT code, 6 runs (161 atoms): 173 to 220 s each on one H100.", "single points in HSE06, DD-PBE0, HISS, with the search for lower states, in our DFT code (161 atoms): 1,436 s on 32 vCPUs (AMD EPYC)."]}